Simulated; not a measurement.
{"capacitor": "A film of polar (Pca2₁) Hf₀.₅Zr₀.₅O₂ (001), 8 cation planes thick, at the polar bulk's lattice, between Mo(110) electrodes, polarised upwards, with one added H atom in the top electrode", "model": "It's a periodic stack at 0 K, which starts as one domain with abrupt, coherent interfaces, though the search may move their outermost anions. One slab of the electrode joins the film's top to the next image's bottom, which shorts the capacitor. The cell's area is 79.2 Å², each plane has 6 of the film's cations, and the electrodes are strained onto it. The alloy is one ordered arrangement, with the same composition in every layer, so its gap can differ from a random alloy's. Unless a change is named, the film starts stoichiometric, with each face ending in half of a plane of O, one for each outermost cation. Polarisation is counted from the cubic fluorite's, with every O kept between its two planes of cations.", "method": "Plane-wave PAW DFT in VASP 6.6.1 at 520 eV, with 2 irreducible k-points, Gaussian smearing of 0.15 eV and no spin. For each face the learned potential PET-MAD proposed structures, from a basin-hopping search of the registry and the outermost atoms' places, at one orientation of the electrode. Where it found several low ones, they were ranked by three DFT steps each, in a film of 6 cation planes whose middle was held as in the bulk. The whole stack's atoms and its third cell vector were then relaxed in r²SCAN+rVV10, with PET-MAD proposing the steps. Every other method is a single point on that structure. In that relaxed stack PET-MAD tried 24 places for the atom. After three DFT steps its best starts had 0.07 eV and 0.00 eV over the one that was relaxed in r²SCAN+rVV10, as a neutral cell. The defect repeats every 79 Å² (1.3×10¹⁴ cm⁻²), with its nearest image 5.2 Å away. A defect can trade electrons with the electrodes, and a charged one is then a sheet of charge, which can cost more than a dilute one would. The H comes from H₂ at 0 K, with no zero-point energy or correction of the molecule's binding. Where atoms took each other's sites, the defect is given where it ended. The bands' shifts are those of the electrostatic potential at the cations. A barrier is the distance from the Fermi level to the film's band edge, extrapolated to its outermost cations along the straight line of the electrostatic potential at its middle's atoms, whose slope is the field. In a polar (001) fluorite that line is fitted with a tail from each face, which falls to 31% a plane, so its field is the one that the middle would have without the faces' distortions. r²SCAN+rVV10's edges are those of a crystal that repeats the film's middle, on a Γ-centred mesh and without spin–orbit coupling. A layer's offset is null where it lacks a fifth or more of the bulk's anions.", "known_errors": "These energies have no measured values to be checked against. Faces of nearly the same energy can have very different barriers, and the search can miss a lower one. Between HfO₂, Hf₀.₅Zr₀.₅O₂ and ZrO₂ on one electrode, beyond the usual shift between those films, 30% of the barriers differed by over 0.25 eV (14% of their mean), and the worst by 2.5 eV, which can reverse the change on switching. So such a difference may come from the face that was found, and not from the film or electrode.", "numerical_checks": "The relaxation took 4 DFT points, and left a largest force of 0.046 eV/Å. A single point with spin ended with no moment over 0.05 µB.", "the_film's_bulk": {"lattice": "stress-free", "atoms_in_its_cell": 12, "that_cell's_r²SCAN+rVV10_edges_A": [5.245, 5.035, 5.057], "angles_deg": [90.0, 90.0, 90.0], "gaps_eV": {"r²SCAN+rVV10": 4.59, "PBEsol": 4.03, "LDA": 3.97, "RPBE": 4.14, "TASK": 5.33, "HSE06": 5.75}, "the_polar_phase's_r²SCAN+rVV10_polarisation_across_the_film_uC_per_cm2": 54.7, "its_PBEsol_optical_permittivity": 5.22}, "the_electrodes": {"crystal": "bcc Mo", "face": "Mo(110)", "r²SCAN+rVV10_bulk_a_b_c_A": [3.14, 3.14, 3.14], "principal_strains_to_fit_the_film_percent": [2.6, 0.7], "atomic_planes": 5, "atoms_in_its_first_plane": {"Mo": 11}}, "energy_to_make_it_eV": {"the_methods_agree_in_sign": "too close to tell", "PBEsol_on_a_finer_k-mesh": 0.1}, "without_the_defect": {"outcome": "It stays polar, with 98% of the bulk's polarisation across its middle.", "r²SCAN+rVV10_barriers_at_the_bottom_and_top_eV": {"for_electrons": [1.57, 1.49], "for_holes": [3.03, 3.11]}, "r²SCAN+rVV10_upward_field_MV_per_cm": -0.4}, "r²SCAN+rVV10_surroundings": {"the_moved_or_added_atom": {"height_above_the_bottom_cation_plane_A": 21.69, "its_nearest_atoms_A": "Mo 1.84; Mo 1.85; Mo 1.87; Mo 1.92; Mo 2.76; Mo 2.79; Mo 2.86; Mo 2.87", "Bader_charge_e": -0.48, "depth_past_the_electrode's_first_plane_of_metal_A": 1.53}, "electrons_that_the_electrode's_own_atoms_gain_at_the_bottom_and_top_by_Bader": [-0.02, -0.53], "cation_planes_from_the_bottom": {"height_A": [0.0, 2.5, 5.04, 7.57, 10.1, 12.62, 15.14, 17.61], "cations'_offset_above_their_layer's_anions_A": [null, 0.27, 0.28, 0.28, 0.29, 0.29, 0.29, null], "that_offset_in_the_bulk_A": [0.29, 0.29, 0.29, 0.29, 0.29, 0.29, 0.29, 0.29], "states_at_the_Fermi_level_per_eV_and_cation": [0.096, 0.0056, 0.0003, 2.6e-05, 5.7e-05, 0.00072, 0.0091, 0.19], "cations'_mean_Bader_charge_e": [2.45, 2.67, 2.67, 2.67, 2.67, 2.67, 2.66, 2.25], "that_offset_without_the_defect_A": [null, 0.27, 0.28, 0.28, 0.29, 0.29, 0.28, null], "the_defect's_shift_of_the_bands_against_the_Fermi_level_eV": [0.0, 0.0, 0.01, 0.01, 0.01, 0.0, -0.02, -0.03]}}, "r²SCAN+rVV10_structure": {"formula": "O96Hf24Zr24Mo55H1", "cell_A": [[5.245, 0.0, 0.0], [0.005, 15.105, 0.0], [1.543, 2.547, 31.643]], "only_these_atoms_are_printed": "those within 4.5 Å of the defect", "atoms_x_y_z_A": "O 4.64 0.79 17.80; O 1.03 14.16 18.84; Mo 4.83 0.58 19.85; Mo 2.16 2.24 19.99; Mo 3.10 11.71 20.19; Mo 4.42 3.46 20.20; Mo 2.57 14.46 20.27; Mo 0.12 12.96 20.35; H 4.77 0.23 21.69; Mo 0.72 2.76 22.28; Mo 3.53 1.44 22.30; Mo 3.07 4.15 22.33; Mo 1.24 0.03 22.34; Mo 1.68 12.32 22.35; Mo 4.05 13.69 22.37; Mo 4.56 10.94 22.37; Mo 2.15 2.10 24.49; Mo 4.52 3.45 24.50; Mo 4.99 0.71 24.51; Mo 2.62 14.43 24.53; Mo 0.25 13.04 24.53"}, "run_times": ["r²SCAN+rVV10 relaxation of the film's bulk crystal in VASP (12 atoms): 974 s on 32 vCPUs (AMD EPYC).", "r²SCAN+rVV10, PBEsol, LDA, RPBE, TASK band edges of the film's bulk crystal in VASP (12 atoms): 110 s on 32 vCPUs (AMD EPYC).", "HSE06 band edges of the film's bulk crystal in VASP (12 atoms): 2,856 s on 32 vCPUs (AMD EPYC).", "r²SCAN+rVV10 Berry phases and PBEsol optical permittivity of the film's bulk crystal in VASP (12 atoms): 1,084 s on 32 vCPUs (AMD EPYC).", "r²SCAN+rVV10 relaxation of an electrode's bulk crystal in VASP (2 atoms): 164 s on 16 vCPUs (AMD EPYC).", "r²SCAN+rVV10 relaxation and single points of a molecule in VASP (2 atoms): 117 s on 16 vCPUs (AMD EPYC).", "search for an interface's structure with the learned potential PET-MAD, 2 runs (127 atoms): 973 to 1,125 s each on 32 vCPUs (AMD EPYC).", "first relaxation of a capacitor with the learned potential PET-MAD, 8 runs (163 to 199 atoms): 22 to 30 s each on 8 vCPUs (AMD EPYC).", "r²SCAN+rVV10 relaxation of a capacitor in VASP, with steps from PET-MAD, 10 runs (163 to 200 atoms): 1,521 to 5,478 s each on 32 vCPUs (AMD EPYC, Intel Xeon).", "search for a defect's site with the learned potential PET-MAD (199 atoms): 86 s on 32 vCPUs (AMD EPYC).", "r²SCAN+rVV10 single point of a capacitor in VASP, with Bader charges by critic2, 2 runs (199 to 200 atoms): 1,504 to 2,092 s each on 32 vCPUs (Intel Xeon).", "PBEsol, LDA, RPBE single points of a capacitor in VASP, 2 runs (199 to 200 atoms): 2,089 to 2,536 s each on 32 vCPUs (AMD EPYC).", "PBEsol single point of a capacitor in VASP, 2 runs (199 to 200 atoms): 1,332 to 1,733 s each on 32 vCPUs (AMD EPYC).", "r²SCAN+rVV10 single point of a capacitor with spin in VASP, 2 runs (199 to 200 atoms): 4,545 to 7,950 s each on 32 vCPUs (AMD EPYC).", "TASK single point of a capacitor in VASP (199 atoms): 3,344 s on 32 vCPUs (AMD EPYC).", "r²SCAN+rVV10 band edges and Berry phase of a crystal that repeats the film's middle in VASP (12 atoms): 83 s on 32 vCPUs (AMD EPYC)."]}